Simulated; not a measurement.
{"material": "amorphous Si₇₅Sr₂₅ oxide", "family": "silicate, aluminate and oxynitride glasses", "design": {"Al": 0, "Mg": 0, "Sr": 25, "La": 0, "Y": 0, "Sc": 0, "Ta": 0, "Ti": 0, "nitrogen": 0}, "nominal_atomic_percent": {"Si": 27.27, "Sr": 9.09, "O": 63.64}, "method": "One small cell of this glass, which a learned potential quenched from the melt. r²SCAN in the DFT code relaxed the atoms without spin, in a cell whose volume the potential had set, and HSE06 was run on the result. A gap lies between a cell's highest filled and lowest empty levels at Γ, so tail and defect states count. The formation energy is from the elements' crystals and O₂ and N₂ molecules, with no correction. The quench is many orders of magnitude faster than any real melt's, and the glass has no hydrogen or pores, so a deposited film may be denser or lighter. This composition may crystallise or unmix when it is really melted.", "check_against_measurements": "None of these values has been checked against measurements.", "atoms_in_the_cell": {"O": 51, "Si": 22, "Sr": 7}, "shows_crystalline_order": false, "formation_energy_ev_per_atom": -3.001, "r2scan_gap_ev": 4.023, "hse06_gap_ev": 5.077, "relaxation": {"converged": true, "steps": 7, "energy_change_ev": -0.122, "largest_force_left_ev_per_angstrom": 0.054}, "structure_from_the_learned_potential": {"cubic_cell_side_angstrom": 10.647, "positions_angstrom": {"O": [[2.34, 4.505, 3.465], [9.421, 4.278, 9.663], [2.655, 2.443, 8.188], [0.756, 5.979, 5.232], [3.133, 1.629, 5.689], [8.122, 7.934, 1.126], [2.001, 3.906, 6.067], [0.329, 5.8, 7.927], [7.16, 4.651, 4.331], [6.975, 0.732, 8.426], [3.825, 8.98, 0.369], [1.398, 8.004, 6.656], [8.623, 8.372, 3.742], [4.045, 2.054, 10.359], [0.685, 1.634, 6.612], [3.248, 9.836, 6.518], [5.032, 6.765, 0.425], [3.177, 8.14, 8.566], [5.779, 4.272, 6.643], [5.326, 0.335, 1.339], [4.776, 0.024, 4.532], [6.833, 5.098, 1.721], [4.722, 3.895, 4.164], [2.855, 10.643, 9.231], [0.229, 6.388, 10.463], [0.006, 7.91, 2.017], [6.333, 2.178, 5.269], [0.038, 1.657, 2.45], [9.455, 1.52, 4.75], [2.412, 6.987, 1.246], [9.582, 7.54, 6.501], [9.235, 0.256, 6.919], [8.963, 2.951, 7.016], [0.046, 3.699, 4.251], [7.978, 0.622, 0.818], [4.043, 7.322, 6.22], [5.772, 4.598, 9.932], [3.593, 2.284, 2.338], [8.673, 3.302, 2.679], [1.306, 8.848, 10.488], [8.722, 6.699, 8.846], [4.506, 7.86, 2.789], [6.158, 2.511, 1.568], [6.934, 6.941, 6.816], [4.278, 4.619, 1.615], [7.916, 8.995, 8.038], [6.935, 10.297, 5.88], [2.059, 10.302, 4.193], [1.409, 1.715, 10.529], [7.044, 0.58, 3.363], [9.004, 5.944, 2.794]], "Si": [[6.001, 3.786, 5.153], [3.002, 8.298, 6.901], [9.976, 5.709, 9.267], [8.254, 7.469, 7.497], [2.666, 1.593, 9.569], [2.113, 2.408, 6.666], [3.723, 3.864, 2.924], [7.91, 4.767, 2.876], [0.37, 6.733, 6.612], [0.936, 7.485, 0.75], [2.77, 9.146, 9.782], [4.692, 1.871, 1.163], [9.002, 7.581, 2.394], [9.892, 2.523, 3.517], [6.253, 0.663, 4.777], [7.704, 10.479, 7.353], [3.942, 7.613, 1.352], [6.827, 0.997, 1.823], [3.247, 0.093, 5.164], [5.547, 5.213, 0.733], [1.317, 4.537, 4.733], [9.719, 1.757, 6.381]], "Sr": [[5.027, 6.03, 8.027], [7.102, 3.191, 8.428], [9.759, 2.265, 0.27], [10.355, 9.554, 4.863], [6.034, 7.881, 4.627], [6.863, 9.272, 10.434], [1.831, 0.265, 1.883]]}}, "structure_relaxed_by_dft": {"cubic_cell_side_angstrom": 10.647, "positions_angstrom": {"O": [[2.343, 4.495, 3.482], [9.434, 4.28, 9.665], [2.633, 2.445, 8.217], [0.789, 5.981, 5.238], [3.183, 1.614, 5.749], [8.09, 7.959, 1.115], [2.044, 3.906, 6.089], [0.32, 5.811, 7.924], [7.173, 4.658, 4.336], [7.072, 0.734, 8.446], [3.838, 8.945, 0.327], [1.334, 8.031, 6.648], [8.636, 8.436, 3.721], [4.039, 2.037, 10.393], [0.704, 1.649, 6.564], [3.27, 9.783, 6.499], [4.996, 6.712, 0.405], [3.131, 8.121, 8.542], [5.805, 4.246, 6.641], [5.328, 0.346, 1.353], [4.784, 0.026, 4.534], [6.816, 5.141, 1.744], [4.732, 3.894, 4.182], [2.893, 10.64, 9.218], [0.181, 6.427, 10.444], [10.632, 7.956, 1.981], [6.382, 2.177, 5.241], [0.045, 1.675, 2.459], [9.44, 1.538, 4.733], [2.388, 7.0, 1.226], [9.524, 7.462, 6.445], [9.269, 0.261, 6.88], [9.006, 2.969, 7.015], [0.063, 3.688, 4.311], [7.982, 0.67, 0.839], [3.936, 7.222, 6.21], [5.782, 4.538, 9.956], [3.584, 2.273, 2.365], [8.71, 3.347, 2.676], [1.306, 8.871, 10.475], [8.675, 6.652, 8.806], [4.483, 7.864, 2.762], [6.149, 2.524, 1.618], [6.857, 6.994, 6.831], [4.268, 4.592, 1.617], [7.974, 9.0, 8.01], [6.934, 10.305, 5.902], [2.071, 10.343, 4.21], [1.413, 1.664, 10.539], [7.057, 0.535, 3.368], [8.976, 6.003, 2.805]], "Si": [[6.034, 3.778, 5.151], [2.952, 8.251, 6.88], [9.952, 5.711, 9.255], [8.217, 7.455, 7.472], [2.67, 1.576, 9.586], [2.129, 2.401, 6.678], [3.729, 3.858, 2.946], [7.913, 4.798, 2.878], [0.337, 6.73, 6.603], [0.919, 7.504, 0.728], [2.77, 9.138, 9.762], [4.694, 1.879, 1.197], [8.981, 7.63, 2.377], [9.899, 2.542, 3.521], [6.269, 0.655, 4.78], [7.75, 10.485, 7.346], [3.937, 7.59, 1.327], [6.822, 1.004, 1.843], [3.267, 0.091, 5.185], [5.545, 5.181, 0.735], [1.34, 4.534, 4.765], [9.731, 1.774, 6.356]], "Sr": [[4.964, 5.956, 8.02], [7.186, 3.211, 8.446], [9.796, 2.316, 0.28], [10.336, 9.566, 4.873], [5.97, 7.815, 4.628], [6.906, 9.348, 10.401], [1.836, 0.26, 1.92]]}}, "run_times": ["a learned potential's quench at 7 K/ps in LAMMPS, 4 melts to a run, 4 runs (399 to 401 atoms): 3,678 to 4,026 s each on 4 vCPUs (AMD EPYC).", "a learned potential's quench of 6 small cells in LAMMPS (80 atoms): 277 s on 4 vCPUs (AMD EPYC).", "r²SCAN relaxation, 6 runs (80 to 82 atoms): 20 to 71 s each on 16 vCPUs (AMD EPYC, Intel Xeon).", "r²SCAN single point, 6 runs (80 to 82 atoms): 4 to 12 s each on 16 vCPUs (AMD EPYC).", "HSE06 single point, 6 runs (80 to 82 atoms): 11 to 41 s each on 16 vCPUs (AMD EPYC, Intel Xeon)."]}